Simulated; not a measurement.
{"material": "I-42d CuInTe₂(110) on P3₁21 Te(10-10)", "family": "junctions of semiconductors and insulators", "design": {"substrate": "Te", "film": "CuInTe2", "fit": 1}, "method": "One abrupt interface between two stoichiometric slabs in vacuum, at 0 K, with the film strained to the substrate. Indices are on the axes of each space group's standard setting. Each crystal was relaxed beforehand in r²SCAN+rVV10 in VASP. The learned potential PET-MAD ranked its faces and endings, and with D3 chose the arrangement, and but for magnetic metals and some other magnets set the film's thinning and inner displacements and each slab's far face, which DFT holds as they are. r²SCAN+rVV10 in our DFT code (PAW, 480 eV, dipole correction) relaxed up to 6 Å on each side of the interface, and the same atoms of each slab alone, for up to three pairs of endings. The values are those of the pair with the highest work of separation less the cost of its two cuts, which is the potential's less what the bare slabs gain in DFT. Band edges are those of the unstrained bulk crystals in HSE06, plus any spin–orbit shift from r²SCAN in VASP, lined up by the atoms' potentials in each slab's middle, and followed to the interface along any field there.", "check_against_measurements": {"summary": "The valence offsets were compared with published measurements on 103 pairs, whatever face was measured, and the conduction offsets on 40, many of them derived from measured gaps. They were 0.91 and 0.93 eV off (root mean square). Half of the valence offsets were within 0.38 eV, but 19 missed by over 1 eV, and the worst by 3.9 eV. Sorted afterwards, those with a face that is said to be made neutral by a partly filled plane, or with a warning of a field, did no better than predicting no change, and those with a gap of over 6 eV were about 1.2 eV off. The work and the dipole are unchecked. About a fifth of the library was added after this comparison: most of its magnets, ordered alloys and semimetals, every crystal of over 24 atoms, and those with Pr, Nd or a noble gas.", "properties": {"valence offset": {"bar": "missed, with a mean error in a change of 0.92 eV, against a bar of 0.35 and 1.76 for predicting no change", "least_change_taken_as_resolved": "0.95 eV"}, "conduction offset": {"bar": "missed, with a mean error in a change of 0.70 eV, against a bar of 0.35 and 1.42 for predicting no change", "least_change_taken_as_resolved": "0.95 eV"}}}, "known_limit": "Our DFT code often warns that a k-mesh, which is shifted off Γ, lacks the crystal's symmetry. For 107 bulk crystals with that warning, the HSE06 gaps were within 0.1 eV of VASP's. Its effect on the slabs is untested.", "warnings": ["Nothing tests how far the two crystals would react in time, or whether this interface could be grown. Other faces, endings or oxygen contents can give very different values."], "substrate": {"formula": "Te", "space_group": "P3_121", "lattice_lengths_A": [4.467, 4.467, 5.95], "face": "(10-10)", "cells_in_the_ending": 1, "outer_planes_before_relaxing": "Te, Te at 1.0 Å, Te at 2.1 Å", "hse06_gap_eV": 0.41, "r2scan_rvv10_gap_without_spin_orbit_coupling_eV": 0.34, "spin_orbit_coupling_included": true, "bare_ionisation_energy_eV": 4.69, "bare_electron_affinity_eV": 4.28}, "film": {"formula": "CuInTe2", "space_group": "I-42d", "lattice_lengths_A": [6.209, 6.209, 12.407], "face": "(110)", "cells_in_the_ending": 1, "outer_planes_before_relaxing": "CuInTe, Te at 0.3 Å, CuInTe at 2.3 Å, Te at 2.5 Å", "on_the_relaxed_bare_face": "each element's outermost atom lies at a depth of 0.0 Å for Te, 0.9 Å for Cu and 0.9 Å for In", "note": "The lattice lengths are the unstrained crystal's, and the bare levels the strained film's.", "hse06_gap_eV": 0.83, "r2scan_rvv10_gap_without_spin_orbit_coupling_eV": 0.46, "spin_orbit_coupling_included": true, "bare_ionisation_energy_eV": 5.0, "bare_electron_affinity_eV": 4.17}, "fit": "1 cell of CuInTe₂(110) on 2 of Te(10-10), with [1-11] along [1-21-3], in 53.2 Å² and 80 atoms; the film is strained by +1.7% and −4.1% in the plane and +1.7% along its normal", "values": {"valence_offset_eV": 0.06, "conduction_offset_eV": 0.48, "work_of_separation_J_per_m2": 0.48, "shortest_distance_across_A": 2.63, "interface_dipole_eV": 0.36, "alignment": "between types I and II, as the two valence edges are nearly level"}, "standard_errors": {}, "definitions": {"valence_offset_eV": "The film's valence edge less the substrate's.", "conduction_offset_eV": "The film's conduction edge less the substrate's.", "work_of_separation_J_per_m2": "The energy to part the interface into two relaxed slabs, with the film still strained.", "shortest_distance_across_A": "The shortest distance between an atom of the substrate and one of the film.", "interface_dipole_eV": "How far joining raises the film's levels against the substrate's, from where a common vacuum level puts them."}, "search": ["the learned potential PET-MAD, with D3's dispersion, relaxed 32 placings, and has a work of separation of 0.51 J/m² for this one", "Te ends, before relaxing and in one cell of its face, in Te, Te at 1.0 Å, Te at 2.1 Å", "CuInTe₂ ends, before relaxing and in one cell of its face, in CuInTe, Te at 0.3 Å, CuInTe at 2.3 Å, Te at 2.5 Å"], "other_endings": [], "bonding": "shortest distance across 2.63 Å (Cu–Te, the film's atom first); contacts within 1.17 times their covalent radii and 0.7 Å of both atoms' shortest: Cu–Te 1.9 per nm² at 2.63 Å, In–Te 1.9 per nm² at 3.02 Å", "structure": {"cell_A": [[4.467, 5.95, 0.0], [-4.467, 5.95, 0.0], [0.0, 0.0, 60.48]], "symbols": "Te Te Te Te Te Te Te Te Te Te Te Te Te Te Te Te Te Te Te Te Te Te Te Te Te Te Te Te Te Te Te Te Te Te Te Te Te Cu In Te Te Cu In Te Te Cu In Te Te Cu In Te Te Cu In Te Te Cu In Te Te Cu In Te Te Cu In Te Te Cu In Te Te Cu In Te Te Cu In Te", "substrate_atoms": 36, "positions_from_the_learned_potential_A": [[-1.72, 5.84, 7.13], [1.07, 1.9, 8.05], [2.82, 3.88, 9.16], [-3.89, 5.94, 11.05], [-1.18, 7.93, 12.07], [0.59, 3.97, 13.09], [-1.64, 5.95, 14.91], [1.05, 1.98, 15.93], [2.83, 3.97, 16.96], [-3.87, 5.95, 18.78], [-1.18, 7.93, 19.8], [0.59, 3.97, 20.83], [-1.64, 5.95, 22.64], [1.05, 1.98, 23.67], [2.81, 4.0, 24.71], [-3.87, 6.1, 26.48], [-1.21, 7.99, 27.5], [0.48, 4.12, 28.73], [2.75, 5.84, 7.13], [1.07, 7.85, 8.05], [-1.65, 3.88, 9.16], [0.57, 5.94, 11.05], [-1.18, 1.98, 12.07], [0.59, 9.92, 13.09], [2.83, 5.95, 14.91], [1.05, 7.93, 15.93], [-1.64, 3.97, 16.96], [0.59, 5.95, 18.78], [-1.18, 1.98, 19.8], [0.59, 9.92, 20.83], [2.83, 5.95, 22.64], [1.05, 7.93, 23.67], [-1.65, 3.97, 24.71], [0.55, 6.05, 26.56], [-1.1, 2.06, 27.57], [0.54, 9.94, 28.56], [-2.89, 6.85, 53.23], [3.88, 5.74, 52.43], [-0.41, 5.8, 52.42], [1.88, 6.93, 53.35], [-0.43, 9.66, 50.94], [1.6, 8.0, 51.03], [1.58, 2.32, 50.82], [-0.83, 3.71, 50.64], [1.51, 6.72, 48.77], [-0.6, 5.25, 48.61], [3.89, 5.23, 48.6], [-2.68, 6.74, 48.46], [-0.45, 3.76, 46.53], [1.64, 2.28, 46.38], [1.63, 8.23, 46.37], [-0.75, 9.72, 46.23], [-2.98, 6.74, 44.29], [3.87, 5.25, 44.14], [-0.6, 5.25, 44.15], [1.78, 6.74, 44.0], [-0.45, 9.71, 42.06], [1.64, 8.23, 41.91], [1.63, 2.28, 41.91], [-0.75, 3.77, 41.76], [1.49, 6.74, 39.83], [-0.6, 5.25, 39.68], [3.87, 5.25, 39.68], [-2.68, 6.74, 39.53], [-0.45, 3.76, 37.6], [1.64, 2.28, 37.45], [1.63, 8.23, 37.44], [-0.75, 9.72, 37.3], [-2.98, 6.72, 35.4], [3.86, 5.25, 35.21], [-0.61, 5.24, 35.2], [1.77, 6.73, 35.08], [-0.45, 9.72, 33.13], [1.61, 8.17, 32.97], [1.65, 2.28, 33.04], [-0.76, 3.73, 32.83], [1.47, 6.94, 30.75], [-0.53, 5.34, 30.83], [3.81, 5.45, 30.85], [-2.67, 6.82, 30.67]], "relaxed_positions_A": [[-1.72, 5.84, 7.13], [1.07, 1.9, 8.05], [2.82, 3.88, 9.16], [-3.89, 5.94, 11.05], [-1.18, 7.93, 12.07], [0.59, 3.97, 13.09], [-1.64, 5.95, 14.91], [1.05, 1.98, 15.93], [2.83, 3.97, 16.96], [-3.87, 5.95, 18.78], [-1.18, 7.93, 19.8], [0.59, 3.97, 20.83], [-1.64, 5.95, 22.64], [1.05, 1.98, 23.67], [2.87, 4.0, 24.69], [-3.84, 6.06, 26.42], [-1.27, 7.97, 27.36], [0.39, 4.12, 28.66], [2.75, 5.84, 7.13], [1.07, 7.85, 8.05], [-1.65, 3.88, 9.16], [0.57, 5.94, 11.05], [-1.18, 1.98, 12.07], [0.59, 9.92, 13.09], [2.83, 5.95, 14.91], [1.05, 7.93, 15.93], [-1.64, 3.97, 16.96], [0.59, 5.95, 18.78], [-1.18, 1.98, 19.8], [0.59, 9.92, 20.83], [2.83, 5.95, 22.64], [1.05, 7.93, 23.67], [-1.59, 3.98, 24.7], [0.56, 6.01, 26.51], [-1.16, 2.02, 27.41], [0.51, 9.92, 28.46], [-2.87, 6.85, 53.17], [3.9, 5.74, 52.38], [-0.39, 5.8, 52.37], [1.89, 6.93, 53.29], [-0.42, 9.66, 50.89], [1.61, 8.0, 50.98], [1.6, 2.32, 50.76], [-0.81, 3.71, 50.59], [1.53, 6.72, 48.71], [-0.58, 5.25, 48.55], [3.9, 5.23, 48.55], [-2.67, 6.74, 48.41], [-0.43, 3.76, 46.47], [1.65, 2.28, 46.32], [1.65, 8.23, 46.32], [-0.73, 9.72, 46.17], [-2.96, 6.74, 44.24], [3.89, 5.25, 44.09], [-0.58, 5.25, 44.09], [1.8, 6.74, 43.94], [-0.43, 9.71, 42.01], [1.65, 8.23, 41.86], [1.65, 2.28, 41.85], [-0.73, 3.77, 41.71], [1.51, 6.74, 39.77], [-0.58, 5.25, 39.62], [3.88, 5.25, 39.63], [-2.67, 6.74, 39.48], [-0.43, 3.76, 37.54], [1.65, 2.28, 37.39], [1.65, 8.23, 37.39], [-0.73, 9.72, 37.24], [-2.95, 6.72, 35.35], [3.88, 5.26, 35.16], [-0.58, 5.22, 35.14], [1.79, 6.74, 35.01], [-0.42, 9.72, 33.09], [1.63, 8.18, 32.91], [1.67, 2.27, 32.99], [-0.72, 3.74, 32.76], [1.52, 6.96, 30.67], [-0.49, 5.38, 30.79], [3.83, 5.45, 30.83], [-2.65, 6.83, 30.59]], "largest_force_eV_per_A": 0.016}, "run_times": ["structure search with the learned potential PET-MAD and D3 (80 atoms): 113 s on 16 vCPUs (Intel Xeon).", "r²SCAN+rVV10 potentials and edges of a bulk crystal in our DFT code, 2 runs (3 to 8 atoms): 4 to 7 s each on 16 vCPUs (AMD EPYC).", "HSE06 band edges of a bulk crystal in our DFT code, 2 runs (3 to 8 atoms): 7 to 14 s each on 16 vCPUs (AMD EPYC).", "r²SCAN+rVV10 relaxation of a slab in our DFT code, 3 runs (36 to 80 atoms): 28 to 237 s each on 16 vCPUs (AMD EPYC, Intel Xeon).", "r²SCAN+rVV10 single point of a slab in our DFT code, 3 runs (36 to 80 atoms): 38 to 140 s each on 16 vCPUs (AMD EPYC, Intel Xeon)."]}